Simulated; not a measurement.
{"title": "Electromigration through the bulk of Hf2Si: activation energies and diffusion coefficients", "crystal": {"formula": "Hf2Si", "structure": "CuAl2 type", "space group": "I4/mcm (140)", "r²SCAN conventional cell's edges in Å, and its angles": [6.557, 6.557, 5.171, 90.0, 90.0, 90.0]}, "method": "Plane-wave PAW DFT in our DFT code, in a periodic cell of 96 sites, at the perfect crystal's lattice at 0 K, with no spin–orbit coupling or zero-point energy. The learned potential PET-MAD proposed the starting structures, and gives none of the values. Structures and vibrations are r²SCAN's, without spin, with 0.25 eV of Gaussian smearing and k-points about 0.24 Å⁻¹ apart. Energies are single points on an interpolated mesh that is three times as fine, extrapolated from 0.15 eV of smearing to none, each with a search for lower electronic and magnetic states at 0.34 Å⁻¹. PBEsol and RPBE take those structures, scaled to their own volumes of the crystal. The smooth cutoff's middle is 360 eV in r²SCAN and 360 eV in the others. Each energy is corrected to zero pressure, by r²SCAN's stress and bulk modulus. Saddles are from climbing-image elastic bands, and each carrier counts only the lowest routes that were found.", "lab_check": "This method missed its lab check. The main method differed from the measured values of 12 energies of vacancies' formation and migration by 12% on average; 5 elements' activation energies of self-diffusion by 3% on average; 5 elements' diffusion coefficients at high temperatures by a factor of 6.9 on average (all too low); 7 tracers' activation energies in compounds by 27% on average (5 too high); and 4 tracers' diffusion coefficients in compounds by a factor of 110 on average (all too low). Those are in Al, Co, Cu, Mo, MoSi2, Ni2Si, Ni3Al, NiAl, TiAl and W, and we found no firm value for Ru, Rh or Ir. Only the compounds' tracers were outside our limits. Compounds were taken as exactly stoichiometric, though a slight excess of one element can move their energies by more than these misses.", "our_tests": "In r²SCAN, in five or six crystals of high symmetry, cells of over twice the size moved 24 single defects' formation energies by 2% on average (0.13 eV at most), and 10 vacancies' barriers by 2% (0.08 eV). One of those cells' 9 searches for an interstitial missed its lowest form, by 0.2 eV. Denser k-points moved such energies by under 1% on average, and prefactors by up to threefold. A second search, on another potential, repeated 20 of 20 defects' barriers, and VASP's single points differed on 13 by under 1% on average (0.04 eV at most). A search can still miss a lower form or route. ", "about": "A current moves atoms by biasing their diffusion, and this gives that diffusion through the bulk, from the listed carriers alone. Their walks' count of parallel paths can be threefold off. A narrow line's surfaces and boundaries are usually faster. An activation energy is the slope of an Arrhenius plot at 300 °C, and includes the carrier's formation. An element's D is its drift speed under a unit force on its atoms, times kT. It counts only net transport. Cycles that swap like atoms add nothing to it, so a tracer can diffuse many times faster, with a lower activation energy. The faster element's drift first changes the composition, while a void needs whole formula units to leave, whose D is that with the composition kept. The divacancy has one vacancy of each element, and an antisite's vacancy is on the sites that the antisite has joined. Defects are dilute and in equilibrium, which a real film may be far from at 400 °C or less. All methods take their entropies from r²SCAN's classical harmonic vibrations, with any under 1.0 THz raised to that, and with an even thermal expansion to first order. Electrons' and spins' entropies are left out. A compound's formation energies are effective ones: the slope of the Arrhenius plot of a defect's number at 300 °C, at a fixed composition, which is about zero for the defect that holds an excess. An excess of either element is held in solution, though a real crystal may shed it as another phase. The temperatures stand for a working chip, an accelerated test and the hottest step in making its wiring, at zero pressure. The current's force isn't calculated here.", "by composition": {"stoichiometric": {"in the basal plane": {"each carrier's activation energy at its limiting saddle, eV": {"Hf vacancy": {"r²SCAN": 5.98, "PBEsol": 5.83, "RPBE": 5.35}, "Si vacancy": {"r²SCAN": 9.13, "PBEsol": 8.95, "RPBE": 8.36}, "Hf antisite with a vacancy": {"r²SCAN": 11.68, "PBEsol": 10.97, "RPBE": 10.76}, "Si antisite with a vacancy": {"r²SCAN": 8.68, "PBEsol": 8.44, "RPBE": 7.83}, "divacancy": {"r²SCAN": 7.9, "PBEsol": 7.54, "RPBE": 7.12}, "Hf interstitial": {"r²SCAN": 7.87, "PBEsol": 7.17, "RPBE": 7.4}, "Si interstitial": {"r²SCAN": 6.31, "PBEsol": 6.13, "RPBE": 5.86}}, "Hf": {"set mainly, in r²SCAN at 300 °C, by the": "Hf vacancy", "activation energy, eV": {"r²SCAN": 5.98, "PBEsol": 5.83, "RPBE": 5.35, "spread": "0.63 eV, or 11% of their mean size"}, "r²SCAN prefactor, cm²/s": 0.6, "r²SCAN activation volume, in atoms' volumes": 1.19, "log10 of D, in cm²/s": {"100 °C": {"r²SCAN": -81.0, "PBEsol": -79.0, "RPBE": -72.5, "spread": 8.5}, "300 °C": {"r²SCAN": -52.8, "PBEsol": -51.5, "RPBE": -47.3, "spread": 5.5}, "400 °C": {"r²SCAN": -45.0, "PBEsol": -43.9, "RPBE": -40.3, "spread": 4.7}}}, "Si": {"set mainly, in r²SCAN at 300 °C, by the": "Si interstitial", "activation energy, eV": {"r²SCAN": 6.31, "PBEsol": 6.13, "RPBE": 5.86, "spread": "0.45 eV, or 7% of their mean size"}, "r²SCAN prefactor, cm²/s": 5.0, "r²SCAN activation volume, in atoms' volumes": 0.62, "log10 of D, in cm²/s": {"100 °C": {"r²SCAN": -84.6, "PBEsol": -82.2, "RPBE": -78.5, "spread": 6.1}, "300 °C": {"r²SCAN": -54.8, "PBEsol": -53.3, "RPBE": -50.9, "spread": 3.9}, "400 °C": {"r²SCAN": -46.6, "PBEsol": -45.2, "RPBE": -43.2, "spread": 3.4}}}, "whole formula units": {"set mainly, in r²SCAN at 300 °C, by the": "Si interstitial", "activation energy, eV": {"r²SCAN": 6.31, "PBEsol": 6.12, "RPBE": 5.86, "spread": "0.45 eV, or 7% of their mean size"}, "r²SCAN prefactor, cm²/s": 10.0, "r²SCAN activation volume, in atoms' volumes": 0.63, "log10 of D, in cm²/s": {"100 °C": {"r²SCAN": -84.1, "PBEsol": -81.7, "RPBE": -78.0, "spread": 6.1}, "300 °C": {"r²SCAN": -54.4, "PBEsol": -52.8, "RPBE": -50.4, "spread": 4.0}, "400 °C": {"r²SCAN": -46.1, "PBEsol": -44.8, "RPBE": -42.7, "spread": 3.4}}}}, "along c": {"each carrier's activation energy at its limiting saddle, eV": {"Hf vacancy": {"r²SCAN": 5.98, "PBEsol": 5.83, "RPBE": 5.35}, "Si vacancy": {"r²SCAN": 4.38, "PBEsol": 4.22, "RPBE": 3.99}, "Hf antisite with a vacancy": {"r²SCAN": 8.32, "PBEsol": 7.69, "RPBE": 7.62}, "Si antisite with a vacancy": {"r²SCAN": 7.92, "PBEsol": 7.73, "RPBE": 7.14}, "divacancy": {"r²SCAN": 7.13, "PBEsol": 6.87, "RPBE": 6.44}, "Hf interstitial": {"r²SCAN": 8.19, "PBEsol": 7.6, "RPBE": 7.81}, "Si interstitial": {"r²SCAN": 5.16, "PBEsol": 4.93, "RPBE": 4.76}}, "Hf": {"set mainly, in r²SCAN at 300 °C, by the": "Hf vacancy", "activation energy, eV": {"r²SCAN": 5.98, "PBEsol": 5.83, "RPBE": 5.35, "spread": "0.63 eV, or 11% of their mean size"}, "r²SCAN prefactor, cm²/s": 0.4, "r²SCAN activation volume, in atoms' volumes": 1.19, "log10 of D, in cm²/s": {"100 °C": {"r²SCAN": -81.2, "PBEsol": -79.2, "RPBE": -72.7, "spread": 8.5}, "300 °C": {"r²SCAN": -53.0, "PBEsol": -51.7, "RPBE": -47.5, "spread": 5.5}, "400 °C": {"r²SCAN": -45.2, "PBEsol": -44.1, "RPBE": -40.5, "spread": 4.7}}}, "Si": {"set mainly, in r²SCAN at 300 °C, by the": "Si vacancy", "activation energy, eV": {"r²SCAN": 4.38, "PBEsol": 4.22, "RPBE": 3.99, "spread": "0.39 eV, or 9% of their mean size"}, "r²SCAN prefactor, cm²/s": 0.9, "r²SCAN activation volume, in atoms' volumes": 0.55, "log10 of D, in cm²/s": {"100 °C": {"r²SCAN": -59.2, "PBEsol": -57.0, "RPBE": -53.9, "spread": 5.3}, "300 °C": {"r²SCAN": -38.6, "PBEsol": -37.1, "RPBE": -35.1, "spread": 3.5}, "400 °C": {"r²SCAN": -32.8, "PBEsol": -31.6, "RPBE": -29.9, "spread": 2.9}}}, "whole formula units": {"set mainly, in r²SCAN at 300 °C, by the": "Hf vacancy", "activation energy, eV": {"r²SCAN": 5.98, "PBEsol": 5.83, "RPBE": 5.35, "spread": "0.63 eV, or 11% of their mean size"}, "r²SCAN prefactor, cm²/s": 0.5, "r²SCAN activation volume, in atoms' volumes": 1.19, "log10 of D, in cm²/s": {"100 °C": {"r²SCAN": -81.1, "PBEsol": -79.0, "RPBE": -72.5, "spread": 8.6}, "300 °C": {"r²SCAN": -52.9, "PBEsol": -51.5, "RPBE": -47.3, "spread": 5.6}, "400 °C": {"r²SCAN": -45.0, "PBEsol": -43.9, "RPBE": -40.3, "spread": 4.7}}}}}, "0.2 at.% more Hf": {"in the basal plane": {"each carrier's activation energy at its limiting saddle, eV": {"Hf vacancy": {"r²SCAN": 7.13, "PBEsol": 6.88, "RPBE": 6.41}, "Si vacancy": {"r²SCAN": 6.83, "PBEsol": 6.85, "RPBE": 6.24}, "Hf antisite with a vacancy": {"r²SCAN": 5.93, "PBEsol": 5.71, "RPBE": 5.44}, "Si antisite with a vacancy": {"r²SCAN": 13.27, "PBEsol": 12.65, "RPBE": 12.08}, "divacancy": {"r²SCAN": 6.75, "PBEsol": 6.48, "RPBE": 6.05}, "Hf interstitial": {"r²SCAN": 6.72, "PBEsol": 6.12, "RPBE": 6.34}, "Si interstitial": {"r²SCAN": 8.61, "PBEsol": 8.24, "RPBE": 7.99}}, "Hf": {"set mainly, in r²SCAN at 300 °C, by the": "Hf antisite with a vacancy", "activation energy, eV": {"r²SCAN": 5.92, "PBEsol": 5.7, "RPBE": 5.44, "spread": "0.49 eV, or 9% of their mean size"}, "r²SCAN prefactor, cm²/s": 0.007, "r²SCAN activation volume, in atoms' volumes": 0.77, "log10 of D, in cm²/s": {"100 °C": {"r²SCAN": -82.2, "PBEsol": -79.4, "RPBE": -75.6, "spread": 6.6}, "300 °C": {"r²SCAN": -54.3, "PBEsol": -52.5, "RPBE": -49.9, "spread": 4.4}, "400 °C": {"r²SCAN": -46.5, "PBEsol": -45.1, "RPBE": -42.8, "spread": 3.7}}}, "Si": {"set mainly, in r²SCAN at 300 °C, by the": "Hf antisite with a vacancy", "activation energy, eV": {"r²SCAN": 5.92, "PBEsol": 5.69, "RPBE": 5.44, "spread": "0.49 eV, or 9% of their mean size"}, "r²SCAN prefactor, cm²/s": 0.05, "r²SCAN activation volume, in atoms' volumes": 0.77, "log10 of D, in cm²/s": {"100 °C": {"r²SCAN": -81.3, "PBEsol": -78.5, "RPBE": -74.7, "spread": 6.6}, "300 °C": {"r²SCAN": -53.4, "PBEsol": -51.6, "RPBE": -49.0, "spread": 4.4}, "400 °C": {"r²SCAN": -45.6, "PBEsol": -44.2, "RPBE": -41.9, "spread": 3.7}}}, "whole formula units": {"set mainly, in r²SCAN at 300 °C, by the": "Hf interstitial", "shares in that control, as d ln D / d ln(the carrier's rate)": {"divacancy": 0.43, "Hf interstitial": 0.55}, "activation energy, eV": {"r²SCAN": 6.73, "PBEsol": 6.12, "RPBE": 6.06, "spread": "0.67 eV, or 11% of their mean size"}, "r²SCAN prefactor, cm²/s": 0.9, "r²SCAN activation volume, in atoms' volumes": 0.71, "log10 of D, in cm²/s": {"100 °C": {"r²SCAN": -91.0, "PBEsol": -83.2, "RPBE": -82.1, "spread": 8.9}, "300 °C": {"r²SCAN": -59.3, "PBEsol": -54.3, "RPBE": -53.5, "spread": 5.8}, "400 °C": {"r²SCAN": -50.5, "PBEsol": -46.3, "RPBE": -45.6, "spread": 4.9}}}}, "along c": {"each carrier's activation energy at its limiting saddle, eV": {"Hf vacancy": {"r²SCAN": 7.13, "PBEsol": 6.88, "RPBE": 6.41}, "Si vacancy": {"r²SCAN": 2.08, "PBEsol": 2.12, "RPBE": 1.86}, "Hf antisite with a vacancy": {"r²SCAN": 2.57, "PBEsol": 2.43, "RPBE": 2.31}, "Si antisite with a vacancy": {"r²SCAN": 12.52, "PBEsol": 11.93, "RPBE": 11.39}, "divacancy": {"r²SCAN": 5.98, "PBEsol": 5.82, "RPBE": 5.38}, "Hf interstitial": {"r²SCAN": 7.04, "PBEsol": 6.55, "RPBE": 6.74}, "Si interstitial": {"r²SCAN": 7.46, "PBEsol": 7.04, "RPBE": 6.88}}, "Hf": {"set mainly, in r²SCAN at 300 °C, by the": "Hf antisite with a vacancy", "activation energy, eV": {"r²SCAN": 2.57, "PBEsol": 2.43, "RPBE": 2.31, "spread": "0.27 eV, or 11% of their mean size"}, "r²SCAN prefactor, cm²/s": 0.0004, "r²SCAN activation volume, in atoms' volumes": 0.32, "log10 of D, in cm²/s": {"100 °C": {"r²SCAN": -38.1, "PBEsol": -36.4, "RPBE": -34.6, "spread": 3.5}, "300 °C": {"r²SCAN": -26.0, "PBEsol": -24.9, "RPBE": -23.7, "spread": 2.3}, "400 °C": {"r²SCAN": -22.6, "PBEsol": -21.7, "RPBE": -20.7, "spread": 1.9}}}, "Si": {"set mainly, in r²SCAN at 300 °C, by the": "Si vacancy", "activation energy, eV": {"r²SCAN": 2.08, "PBEsol": 2.12, "RPBE": 1.86, "spread": "0.26 eV, or 13% of their mean size"}, "r²SCAN prefactor, cm²/s": 0.003, "r²SCAN activation volume, in atoms' volumes": 0.48, "log10 of D, in cm²/s": {"100 °C": {"r²SCAN": -30.7, "PBEsol": -31.2, "RPBE": -27.7, "spread": 3.5}, "300 °C": {"r²SCAN": -20.9, "PBEsol": -21.2, "RPBE": -18.9, "spread": 2.3}, "400 °C": {"r²SCAN": -18.1, "PBEsol": -18.5, "RPBE": -16.5, "spread": 2.0}}}, "whole formula units": {"set mainly, in r²SCAN at 300 °C, by the": "Hf antisite with a vacancy", "activation energy, eV": {"r²SCAN": 2.57, "PBEsol": 2.43, "RPBE": 2.31, "spread": "0.27 eV, or 11% of their mean size"}, "r²SCAN prefactor, cm²/s": 0.0007, "r²SCAN activation volume, in atoms' volumes": 0.32, "log10 of D, in cm²/s": {"100 °C": {"r²SCAN": -37.9, "PBEsol": -36.2, "RPBE": -34.4, "spread": 3.5}, "300 °C": {"r²SCAN": -25.8, "PBEsol": -24.7, "RPBE": -23.5, "spread": 2.3}, "400 °C": {"r²SCAN": -22.4, "PBEsol": -21.5, "RPBE": -20.5, "spread": 1.9}}}}}, "0.2 at.% more Si": {"in the basal plane": {"each carrier's activation energy at its limiting saddle, eV": {"Hf vacancy": {"r²SCAN": 5.08, "PBEsol": 4.97, "RPBE": 4.54}, "Si vacancy": {"r²SCAN": 10.93, "PBEsol": 10.67, "RPBE": 9.99}, "Hf antisite with a vacancy": {"r²SCAN": 16.18, "PBEsol": 15.27, "RPBE": 14.84}, "Si antisite with a vacancy": {"r²SCAN": 5.08, "PBEsol": 5.0, "RPBE": 4.56}, "divacancy": {"r²SCAN": 8.8, "PBEsol": 8.4, "RPBE": 7.93}, "Hf interstitial": {"r²SCAN": 8.77, "PBEsol": 8.03, "RPBE": 8.22}, "Si interstitial": {"r²SCAN": 4.51, "PBEsol": 4.41, "RPBE": 4.23}}, "Hf": {"set mainly, in r²SCAN at 300 °C, by the": "Hf vacancy", "activation energy, eV": {"r²SCAN": 5.08, "PBEsol": 4.97, "RPBE": 4.54, "spread": "0.55 eV, or 11% of their mean size"}, "r²SCAN prefactor, cm²/s": 0.04, "r²SCAN activation volume, in atoms' volumes": 1.06, "log10 of D, in cm²/s": {"100 °C": {"r²SCAN": -70.0, "PBEsol": -68.5, "RPBE": -62.6, "spread": 7.4}, "300 °C": {"r²SCAN": -46.1, "PBEsol": -45.1, "RPBE": -41.3, "spread": 4.8}, "400 °C": {"r²SCAN": -39.4, "PBEsol": -38.6, "RPBE": -35.3, "spread": 4.1}}}, "Si": {"set mainly, in r²SCAN at 300 °C, by the": "Si interstitial", "activation energy, eV": {"r²SCAN": 4.51, "PBEsol": 4.41, "RPBE": 4.23, "spread": "0.28 eV, or 6% of their mean size"}, "r²SCAN prefactor, cm²/s": 0.02, "r²SCAN activation volume, in atoms' volumes": 0.37, "log10 of D, in cm²/s": {"100 °C": {"r²SCAN": -62.5, "PBEsol": -61.2, "RPBE": -58.7, "spread": 3.8}, "300 °C": {"r²SCAN": -41.3, "PBEsol": -40.4, "RPBE": -38.8, "spread": 2.5}, "400 °C": {"r²SCAN": -35.4, "PBEsol": -34.7, "RPBE": -33.3, "spread": 2.1}}}, "whole formula units": {"set mainly, in r²SCAN at 300 °C, by the": "Hf vacancy", "activation energy, eV": {"r²SCAN": 5.08, "PBEsol": 4.97, "RPBE": 4.54, "spread": "0.55 eV, or 11% of their mean size"}, "r²SCAN prefactor, cm²/s": 0.06, "r²SCAN activation volume, in atoms' volumes": 1.06, "log10 of D, in cm²/s": {"100 °C": {"r²SCAN": -69.8, "PBEsol": -68.3, "RPBE": -62.5, "spread": 7.3}, "300 °C": {"r²SCAN": -45.9, "PBEsol": -44.9, "RPBE": -41.1, "spread": 4.8}, "400 °C": {"r²SCAN": -39.2, "PBEsol": -38.4, "RPBE": -35.2, "spread": 4.0}}}}, "along c": {"each carrier's activation energy at its limiting saddle, eV": {"Hf vacancy": {"r²SCAN": 5.08, "PBEsol": 4.97, "RPBE": 4.54}, "Si vacancy": {"r²SCAN": 6.18, "PBEsol": 5.94, "RPBE": 5.62}, "Hf antisite with a vacancy": {"r²SCAN": 12.82, "PBEsol": 11.99, "RPBE": 11.7}, "Si antisite with a vacancy": {"r²SCAN": 4.32, "PBEsol": 4.29, "RPBE": 3.88}, "divacancy": {"r²SCAN": 8.03, "PBEsol": 7.73, "RPBE": 7.26}, "Hf interstitial": {"r²SCAN": 9.09, "PBEsol": 8.46, "RPBE": 8.62}, "Si interstitial": {"r²SCAN": 3.36, "PBEsol": 3.21, "RPBE": 3.13}}, "Hf": {"set mainly, in r²SCAN at 300 °C, by the": "Si antisite with a vacancy", "activation energy, eV": {"r²SCAN": 4.32, "PBEsol": 4.29, "RPBE": 3.88, "spread": "0.44 eV, or 11% of their mean size"}, "r²SCAN prefactor, cm²/s": 7e-05, "r²SCAN activation volume, in atoms' volumes": 0.99, "log10 of D, in cm²/s": {"100 °C": {"r²SCAN": -62.5, "PBEsol": -62.1, "RPBE": -56.5, "spread": 6.0}, "300 °C": {"r²SCAN": -42.2, "PBEsol": -41.9, "RPBE": -38.3, "spread": 3.9}, "400 °C": {"r²SCAN": -36.5, "PBEsol": -36.3, "RPBE": -33.2, "spread": 3.3}}}, "Si": {"set mainly, in r²SCAN at 300 °C, by the": "Si interstitial", "activation energy, eV": {"r²SCAN": 3.36, "PBEsol": 3.21, "RPBE": 3.13, "spread": "0.24 eV, or 7% of their mean size"}, "r²SCAN prefactor, cm²/s": 0.003, "r²SCAN activation volume, in atoms' volumes": 0.26, "log10 of D, in cm²/s": {"100 °C": {"r²SCAN": -47.9, "PBEsol": -45.9, "RPBE": -44.7, "spread": 3.2}, "300 °C": {"r²SCAN": -32.1, "PBEsol": -30.8, "RPBE": -30.0, "spread": 2.1}, "400 °C": {"r²SCAN": -27.7, "PBEsol": -26.6, "RPBE": -25.9, "spread": 1.8}}}, "whole formula units": {"set mainly, in r²SCAN at 300 °C, by the": "Si antisite with a vacancy", "activation energy, eV": {"r²SCAN": 4.32, "PBEsol": 4.29, "RPBE": 3.88, "spread": "0.44 eV, or 11% of their mean size"}, "r²SCAN prefactor, cm²/s": 0.0001, "r²SCAN activation volume, in atoms' volumes": 0.99, "log10 of D, in cm²/s": {"100 °C": {"r²SCAN": -62.3, "PBEsol": -61.9, "RPBE": -56.4, "spread": 5.9}, "300 °C": {"r²SCAN": -42.0, "PBEsol": -41.7, "RPBE": -38.1, "spread": 3.9}, "400 °C": {"r²SCAN": -36.3, "PBEsol": -36.1, "RPBE": -33.0, "spread": 3.3}}}}}}, "for reference, copper, calculated alike": {"set mainly, in r²SCAN at 300 °C, by the": "Cu vacancy", "activation energy, eV": {"r²SCAN": 1.96, "PBEsol": 2.07, "RPBE": 1.68, "spread": "0.39 eV, or 20% of their mean size"}, "r²SCAN prefactor, cm²/s": 0.05, "r²SCAN activation volume, in atoms' volumes": 0.83, "log10 of D, in cm²/s": {"100 °C": {"r²SCAN": -27.8, "PBEsol": -29.3, "RPBE": -24.1, "spread": 5.2}, "300 °C": {"r²SCAN": -18.6, "PBEsol": -19.5, "RPBE": -16.1, "spread": 3.4}, "400 °C": {"r²SCAN": -16.0, "PBEsol": -16.8, "RPBE": -13.9, "spread": 2.9}}}, "doubts": ["Some of these results are doubtful; see the notes after them."], "notes_on_the_results": {"doubts": ["For the Si vacancy: The potential's search left paths untried or unsettled that might be lower in the basal plane.", "For the Hf antisite with a vacancy: The potential's search left paths untried or unsettled that might be lower in the basal plane.", "For the Si antisite with a vacancy: The potential's search left paths untried or unsettled that might be lower.", "For the Hf interstitial: The potential's search left paths untried or unsettled that might be lower. One of its main hops, in some method, has a prefactor that is about a hundredfold or more from our hops' median. We haven't tested whether the harmonic approximation holds there, so what it carries may be far off."]}}